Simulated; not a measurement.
{"formula": "Pd2ZnIn2", "space_group": "P-3m1", "property": "plasma frequency and Fermi velocity", "method": {"name": "r²SCAN", "program": "The DFT code and BoltzTraP2 26.3.1", "known_error": "In our tests on 28 metals, its plasma frequencies missed the measured ones by 13% in the median and were mostly too high, most of all in the magnets Fe and FeSn, at 1.7 and 2.6 times the measured."}, "notes": ["BoltzTraP2 interpolated the bands from 231 irreducible k-points. The sums over the Fermi surface are at 300 K, without spin–orbit coupling. The plasma frequency is Drude's, unscreened. All electrons are taken to have one mean free path λ, which isn't calculated. Correlations that make electrons heavier are left out."], "values": {"plasma_frequency_eV": 6.52, "rms_fermi_velocity_1e5_m_per_s": 10.1, "resistivity_times_mean_free_path_1e-16_ohm_m2": 11.9, "lowest_plasma_frequency_eV": 5.9, "highest_plasma_frequency_eV": 6.81, "resistivity_times_mean_free_path_along_best_axis_1e-16_ohm_m2": 11.1, "resistivity_times_mean_free_path_along_worst_axis_1e-16_ohm_m2": 14.0}, "structure": {"cell": {"a": 4.363, "c": 5.587}, "sites": [["Pd", "2d", "1/3", "2/3", 0.145], ["Zn", "1a", 0, 0, 0], ["In", "2d", "1/3", "2/3", 0.6488]], "relaxed_in": "r²SCAN", "starting_structure": "a guess, made by putting other elements into a known structure and scaling its cell"}, "ground_state": {"method": "r²SCAN", "program": "dft", "energy_above_hull_meV_per_atom": 15, "magnetic_order": "none"}, "notes_on_the_results": {"notes": ["The plasma frequency is 6.81 eV in the ab plane and 5.90 along c, with a root mean square of 6.52. On their own k-mesh, these sums have 0.29 states per eV and atom at the Fermi level.", "The resistivity times λ is 11.1 × 10⁻¹⁶ Ω m² in the ab plane and 14.0 along c, with a harmonic mean of 11.9."]}, "run_times": {"this_property": ["r²SCAN single point with band energies, 3 runs (5 atoms, 486 k-points): from 10 s (bands at 101 k-points) to 14 s (bands at 320 k-points) on 4 vCPUs (AMD EPYC), summing to 36 s.", "BoltzTraP2, band interpolation and Boltzmann transport, 2 runs (5 atoms, 4 bands): 9 s (231 irreducible k-points) and 10 s (101 irreducible k-points) on 4 vCPUs (AMD EPYC).", "Together these used 3.7 vCPU-minutes."]}}